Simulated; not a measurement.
{"series": "Adsorption of the compounds MCp2 on fluorinated α-Al₂O₃(0001), with 15.3 bridging F per nm²", "what_changes": "the central atom M", "about": "These values are gathered from the members' own records, and the series may have further members that aren't given here. A pair of members is compared in the methods that have both. The methods disagree on it if two put it in opposite orders, each by more than any stated margin, and it's otherwise too close to tell if one is within that margin. Signs are counted likewise. A percentage is null where the mean size is within the margin. Agreement between methods doesn't show that they're right.", "quantities": [{"quantity": "adsorption energy, in eV", "methods_and_checks": ["Plane-wave PAW DFT, with one adsorbate in a periodic slab's cell. A learned potential proposed the poses, r²SCAN+rVV10 relaxed the best, and the other functionals took its lowest structure, which they relaxed again on metals and left as it was elsewhere, so another form may be lower in them. Each value is for the lowest structure found in which the adsorbate stays whole, counted from the clean slab and the free adsorbate, and is negative for binding. A member that reacted in every start, or in effect in its lowest structure, is missing. Reactions weren't searched for and no barrier was calculated, so a member with no remark on a lower product may be only metastable too. Members can also differ in their cell, as each one's coverage shows, and unlike surfaces in their slab's thickness and in how fully they're ended."], "members": [{"member": "MgCp2", "note": "0.7 per nm²; no bond to the surface; its class is unchecked against measurements", "r²SCAN+rVV10": -0.4, "rev-vdW-DF2": -0.34, "RPBE-D3": -0.42, "HSE06-D3": -0.51, "ωB97M-V": -0.45}, {"member": "CoCp2", "note": "0.7 per nm²; no bond to the surface; its class is unchecked against measurements", "r²SCAN+rVV10": -0.4, "rev-vdW-DF2": -0.34, "RPBE-D3": -0.42, "HSE06-D3": -0.5, "ωB97M-V": -0.45}, {"member": "NiCp2", "note": "0.7 per nm²; no bond to the surface; its class is unchecked against measurements", "r²SCAN+rVV10": -0.41, "rev-vdW-DF2": -0.34, "RPBE-D3": -0.42, "HSE06-D3": -0.5, "ωB97M-V": -0.45}, {"member": "RuCp2", "note": "0.7 per nm²; no bond to the surface; its class is unchecked against measurements", "r²SCAN+rVV10": -0.42, "rev-vdW-DF2": -0.35, "RPBE-D3": -0.44, "HSE06-D3": -0.54, "ωB97M-V": -0.48}], "agreement": {"margin": 0.05, "all methods": {"on_each_member's_sign": {"agree": 4, "disagree": 0}, "on_each_pair's_order": {"agree": 0, "disagree": 0, "too_close_to_tell": 6}}, "rev-vdW-DF2 against r²SCAN+rVV10": {"on_each_member's_sign": {"agree": 4, "disagree": 0}, "on_each_pair's_order": {"agree": 0, "disagree": 0, "too_close_to_tell": 6}, "mean_difference": 0.065, "mean_absolute_difference_as_percent_of_the_mean_size": 16.0, "mean_absolute_difference_in_changes_between_members_as_percent_of_their_mean_size": null}, "RPBE-D3 against r²SCAN+rVV10": {"on_each_member's_sign": {"agree": 4, "disagree": 0}, "on_each_pair's_order": {"agree": 0, "disagree": 0, "too_close_to_tell": 6}, "mean_difference": -0.0175, "mean_absolute_difference_as_percent_of_the_mean_size": 4.3, "mean_absolute_difference_in_changes_between_members_as_percent_of_their_mean_size": null}, "HSE06-D3 against r²SCAN+rVV10": {"on_each_member's_sign": {"agree": 4, "disagree": 0}, "on_each_pair's_order": {"agree": 0, "disagree": 0, "too_close_to_tell": 6}, "mean_difference": -0.105, "mean_absolute_difference_as_percent_of_the_mean_size": 25.8, "mean_absolute_difference_in_changes_between_members_as_percent_of_their_mean_size": null}, "ωB97M-V against r²SCAN+rVV10": {"on_each_member's_sign": {"agree": 4, "disagree": 0}, "on_each_pair's_order": {"agree": 0, "disagree": 0, "too_close_to_tell": 6}, "mean_difference": -0.05, "mean_absolute_difference_as_percent_of_the_mean_size": 12.3, "mean_absolute_difference_in_changes_between_members_as_percent_of_their_mean_size": null}}}]}